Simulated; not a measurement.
{"reaction": "SnH3(CH3) + H2 → SnH4 + CH4", "what": "Hydrogenolysis in the gas: one H of H2 takes the place of CH3 on Sn, and that leaves with the other.", "about": "One reaction of two uncharged molecules in the gas. The first is a precursor for atomic layer or chemical vapour deposition, a fragment of one or the product of its earlier exchanges, and the other a co-reactant, etchant, by-product or radical that it may meet. Such reactions run where doses overlap, and are only analogues of those on a surface. The reaction was listed by rule, so the same pair may react faster in another way, and its molecules may never have been made. Each is taken as a monomer, though some, such as BH3 and many of Al's, dimerise. Formulas show which atoms are joined, and no multiple bonds.", "method": {"program": "PySCF 2.15.1, in Gaussian basis sets with density fitting. Elements beyond Kr have scalar-relativistic core potentials, and lighter ones no relativity.", "search": "The learned potential OrbMol-v2 searched each molecule's shapes, conformers and spins. It sought the path from random guesses with the bonds half made, and by drawing the free molecules together, and followed each saddle down on both sides. Isomers of one complex are taken to interconvert freely.", "structures": "The lowest few forms of each molecule and the lowest path's saddles were relaxed in ωB97X-D3(BJ), in def2-TZVP with def2-SVP on C and H. So were that path's intermediates, and the reactants' complex and the deepest one where the potential binds them by over 34 kJ/mol, in one whole spin. That functional also gave the harmonic vibrations (by finite differences), the dipoles, the Mayer bond orders and the Hirshfeld charges, whose free atoms are spherical, spin-restricted Hartree–Fock ones.", "energies": "Single points on those structures in def2-TZVPD, with no counterpoise correction. ωB97M-V is the main method, and each molecule has the spin that is lowest in it. Open shells are unrestricted, and so is a singlet saddle, pair's complex or molecule with a partly filled d shell, where ωB97X-D3(BJ) finds that lower. Those states were tested for stability only in that functional, from which the others start. The d⁰ molecules of Cr, Ru and Os were tested too, unless a doubt says otherwise, but are taken as open shells only where all four functionals prefer that by 8 kJ/mol or more, since exact exchange favours it. Other singlet molecules are restricted and untested. r²SCAN has no exact exchange, and usually puts barriers too low. Spin–orbit coupling is left out, but for the levels of free O, OH and halogen atoms, which are from separate first-order PBE0 runs in our DFT code.", "CCSD(T)": "On restricted Hartree–Fock orbitals with a frozen core, in def2-TZVPP, plus MP2's change on going to def2-QZVPP. It isn't extrapolated to a complete basis. Transition metals' outer s and p shells, and the d shells of Ga to Br and In to I, are correlated in these valence bases with no counterpoise correction, which overbinds their saddles and complexes (by up to 26 kJ/mol, or 39%, in a few tests in MP2).", "thermal_terms": "Ideal gases at 1 bar, of rigid rotors with unscaled harmonic vibrations, each in one conformer. The entropy of modes under about 100 cm⁻¹ is damped by Grimme's formula. All the methods share these terms.", "rates": "Transition-state theory from the free reactants over each saddle, with Eckart's tunnelling. That is in series with their meeting, as hard spheres 5 Å across, and with the products' parting, by detailed balance with such a meeting (or for a single product, with its falling apart at kT/h). They're forward rates, in the limit of high pressure, with any complex in a steady state. An error of 10 kJ/mol changes one eightfold at 300 °C. The shared entropies' error can be tenfold too, and isn't in the spread."}, "known_errors": ["Against measurements on small molecules, ωB97M-V missed three of our five marks. Its reaction enthalpies are off by 7 kJ/mol on average (8%) in 27 cases with no transition metal, which passed, and by 20 (24%) in 14 with one, which missed. Its 16 rates of abstraction are off threefold on average, which passed. Its 12 other rates are off twentyfold, and their changes between like cases by 106%, which missed. The worst are its only two of transition metals: Ti(NMe2)4 with NH3 is ten million times too slow, for no known reason, and Fe(CO)4 with H2, which changes spin, 20,000 times too fast. Its 20 activation energies are off by 7 kJ/mol (42%), which missed. In that order CCSD(T), which lacks that Ti case, is off by 6%, 16%, elevenfold, eightfold and 21%. Four more cases have no calculated rate. Nearly all the rates are of silanes and germanes, and none is of Mo, W, Ru, Rh or Ir, nor of an exchange between centres, a silylation, an addition to an oxo or a transfer of O.", "In 47 random cases with a rate, most of them small, a separate search from other random starts gave one over ten times higher in 1 (2%), by 300,000 times, and over ten times lower in 2.", "DFT refines only the potential's lowest saddle for a stage, unless that fails. "], "molecules": {"SnH3(CH3)": {"spin": "singlet", "reacting_bonds": ["Sn–C 2.13 Å, order 1.04"], "charges_e": ["Sn +0.39"], "dipole_D": 0.78, "symmetry_number": 3}, "H2": {"spin": "singlet", "reacting_bonds": ["H–H 0.76 Å, order 1.00"], "dipole_D": 0.0, "symmetry_number": 2}, "SnH4": {"spin": "singlet", "reacting_bonds": ["Sn–H 1.70 Å, order 0.95"], "charges_e": ["Sn +0.35"], "dipole_D": 0.0, "symmetry_number": 12}, "CH4": {"spin": "singlet", "reacting_bonds": ["H–C 1.10 Å, order 1.00"], "dipole_D": 0.0, "symmetry_number": 12}}, "reaction_enthalpy_at_298_K_kJ_mol": {"ωB97M-V": -36.4, "PW6B95-D3(BJ)": -37.1, "PBE0-D3(BJ)": -36.8, "r²SCAN-D4": -35.1, "CCSD(T)": -30.3, "range": "6.8 kJ/mol, 19% of their mean size", "signs": "agree"}, "of_which_zero_point_kJ_mol": 12.3, "reaction_entropy_at_298_K_J_mol_K": 0.9, "ωB97M-V_reaction_free_energy_at_1_bar_kJ_mol": {"100 °C": -36.6, "200 °C": -36.2, "300 °C": -35.4, "400 °C": -34.3}, "paths": [{"whole_spin": "singlet", "tries": 192, "path": "The lowest found. A lower one may exist.", "stages": [{"saddle_between": "the reactants' complex and the products' complex, by descents in DFT", "imaginary_mode_cm-1": "2016i", "enthalpy_over_the_free_reactants_at_298_K_kJ_mol": {"ωB97M-V": 289.7, "PW6B95-D3(BJ)": 284.0, "PBE0-D3(BJ)": 270.8, "r²SCAN-D4": 269.4, "CCSD(T)": 295.1, "range": "25.7 kJ/mol, 9% of their mean size", "signs": "agree"}, "of_which_zero_point_kJ_mol": 5.7, "entropy_at_298_K_J_mol_K": -110.6, "parting": ["Sn–C 2.43 Å, order 0.48", "H–H 1.14 Å, order 0.38"], "forming": ["Sn–H 2.07 Å, order 0.39", "H–C 1.40 Å, order 0.36"], "other_bonds_between_the_two": ["Sn–H 1.92 Å, order 0.28"], "charge_on_the_first_reactants_atoms_e": 0.11, "structure_Å": "Sn 0.00 0.00 0.00; C -1.15 1.61 -1.40; H -2.08 1.65 -0.81; H -0.93 2.63 -1.77; H -1.29 0.96 -2.28; H -1.44 -0.94 -0.28; H 1.28 -0.85 -0.74; H 0.02 0.35 1.66; H 0.11 1.74 -0.81; H 1.12 1.72 -0.27"}]}], "rates": {"°C": [100, 200, 300, 400], "log10_rate_constant_cm3_per_molecule_and_s": {"ωB97M-V": [-49.7, -42.9, -37.7, -33.9], "PW6B95-D3(BJ)": [-48.9, -42.3, -37.2, -33.4], "PBE0-D3(BJ)": [-47.1, -40.8, -36.0, -32.4], "r²SCAN-D4": [-46.9, -40.7, -35.9, -32.3], "CCSD(T)": [-50.4, -43.5, -38.2, -34.3], "range": [3.5, 2.8, 2.3, 2.0]}, "ωB97M-V_log10_chance_per_collision": [-40.9, -34.2, -29.0, -25.2], "ωB97M-V_limited_at_300_°C_by": "a saddle", "ωB97M-V_tunnelling_factor_at_the_highest_saddle": [1200.0, 12.0, 4.0, 2.5]}, "run_times": ["search over shapes, conformers and spins, with the learned potential OrbMol-v2, 4 runs (2 to 8 atoms): 9 to 14 s each on 4 vCPUs (AMD EPYC, Intel Xeon).", "ωB97X-D3(BJ) relaxations and vibrations, and single points in four functionals, in PySCF, 4 runs (2 to 8 atoms): 8 to 163 s each on 4 vCPUs (AMD EPYC, Intel Xeon).", "search for a reaction's path, with the learned potential OrbMol-v2, 2 runs (10 atoms): 174 to 309 s each on 16 vCPUs (AMD EPYC).", "ωB97X-D3(BJ) saddle search and vibrations, and single points in four functionals, in PySCF (10 atoms): 387 s on 4 vCPUs (Intel Xeon).", "CCSD(T) in a triple-zeta basis, and MP2 in that and a quadruple-zeta one, in PySCF (10 atoms): 109 s on 8 vCPUs (AMD EPYC).", "CCSD(T) in a triple-zeta basis, and MP2 in that and a quadruple-zeta one, in PySCF, 4 runs (2 to 8 atoms): 4 to 155 s each on 4 vCPUs (AMD EPYC, Intel Xeon)."]}